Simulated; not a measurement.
{"property": "nucleation of a metal on a surface: a small cluster, flat against heaped", "metal": "Ti", "atoms": 5, "substrate": "W(110)", "series": ["Ti clusters on W(110), by the number of atoms", "Clusters of 5 atoms on W(110), by the metal", "Clusters of 5 Ti atoms, by the substrate"], "slab": "The slab was cut from the bulk crystal, and its lowest 48 atoms are held. Its cell has 96 atoms.", "method": "Plane-wave PAW DFT, with a dipole correction, a 3×3 k-mesh and 0.15 eV of Gaussian smearing, from which the energies are extrapolated to none. r²SCAN+rVV10 (cutoff 450 eV) chose the structures. RPBE (420 eV) and PBEsol (420 eV) relaxed those again wherever they give a value, with no wider search. Each of these has its own lattice constant. In the DFT code each final energy had a search for lower electronic states with collinear spins, which doesn't try every magnetic order. There is no spin–orbit, zero-point or thermal term, and no vibrations were calculated. The free atom is in each method's lowest state, which needn't be the real atom's.", "search": "The learned potentials PET-MAD-S v1.6.0 and PET-OMat-S v1.0.0 (with D3) relaxed 200 random, grown and altered starts, and any that split or came within 4.3 Å of its periodic image was dropped. r²SCAN+rVV10 at 450 eV on a 2×2 k-mesh shifted off Γ began to relax 10 of their low structures, and went on with 3, of which 2 had the full settings. A potential also chose some of the relaxations' steps, but every structure here ends on DFT's own forces (at most 0.06 eV/Å, or 0.08 in the other relaxed methods).", "definitions": "A cluster is heaped if an atom sits on top of others, or stands over 1.2 Å above one and clearly further from the slab, so an upright one counts. Any other is called flat, and can be tilted, puckered or even three-dimensional. Either may be a saddle. One under which a bond of the slab has parted counts apart, as reacted. Reactions, alloying and defects weren't searched for. But for their difference, the energies are of the lower of flat and heaped, and a positive binding is a gain.", "known_errors": "This method missed our own marks against measurements. In r²SCAN+rVV10, dimers' binding on metals had a median error of 47% (0.09 eV; always guessing the measured median gives 34%), too strong in 6 of 14, with the right sign in 10 of 11 changes over 0.1 eV. Lone atoms' binding, nearly all on metals, had a median error of 26% (0.53 eV; always guessing the measured median gives 15%), too strong in 21 of 26, with the right sign in 48 of 62 changes over 0.1 eV. Whether the flat cluster of six is the lower gave the observed wetting in 50 of 59 pairs, and wrongly said 'wets' in 9 and 'does not wet' in 0, while guessing that metals alone are wetted gets 50. No nitride, silica or passivated face was among these. A search of twice the effort from another seed, on 25 random pairs of this sort, ended over 0.1 eV lower for 8 of 129 structures and as much higher for 1 (by at most 1.2 eV, or 11% of that one's binding against free atoms). It found 6 forms that the first hadn't, and missed 3. With a denser mesh (and a metal one layer thicker) or a wider sheet, the binding per atom of 12 clusters of four against free atoms moved by at most 0.09 eV (2%). Heaped less flat moved by at most 0.11 eV (10% of its mean size), but for one case whose new search missed the lowest heap, by 2.0 eV.", "energies_eV": {"heaped less flat, for the whole cluster (positive if flat is lower)": {"r²SCAN+rVV10": 2.11, "RPBE": 1.92, "PBEsol": 1.97}, "binding per atom, against lone adatoms": {"r²SCAN+rVV10": 0.18, "RPBE": 0.26, "PBEsol": 0.36}, "binding of the last atom, against a lone adatom": {"r²SCAN+rVV10": 0.25, "RPBE": 0.31, "PBEsol": 0.41}, "energy per atom over the bulk metal": {"r²SCAN+rVV10": -0.45, "RPBE": -0.37, "PBEsol": -0.39}, "binding per atom, against free atoms": {"r²SCAN+rVV10": 5.32, "RPBE": 5.18, "PBEsol": 6.21}, "binding against two clusters, of 3 and 2 atoms": {"r²SCAN+rVV10": 0.53, "RPBE": 0.54, "PBEsol": 0.69}}, "agreement_on_the_sign": {"heaped less flat, for the whole cluster (positive if flat is lower)": "all 3 methods agree", "binding per atom, against lone adatoms": "all 3 methods agree"}, "structures_in_r²SCAN+rVV10": {"surface_cell_ang": [[10.95, -7.74], [7.3, 10.33]], "flat": {"shape": "planar", "raised_atoms": 0, "distances_between_neighbours_ang": [2.78, 2.81, 2.85, 2.87, 2.91, 3.06, 3.13], "each_atom's_nearest_in_the_slab_ang": ["W 2.59, W 2.65", "W 2.59, W 2.66, W 2.97", "W 2.59, W 2.71", "W 2.59, W 2.59, W 2.94", "W 2.58, W 2.63, W 2.90"], "heights_over_the_clean_slab's_highest_atom_but_H_ang": [2.09, 2.11, 2.15, 2.04, 2.09], "largest_move_of_a_slab_atom_but_H_ang": 0.08, "bader_charge_e": 3.35, "atoms'_Hirshfeld_moments_muB": [0.1, -1.1, 0.1, 0.9, 1.1], "moment_of_the_cell_muB": 1.2, "work_function_eV": 3.74, "binding_within_the_cluster_lifted_off_and_frozen_eV": 7.16, "binding_of_that_frozen_cluster_to_the_slab_eV": 19.44, "distance_to_its_periodic_image_ang": 8.2, "atoms_from_its_middle_ang": ["Ti 0.91 2.05 0.00", "Ti 1.88 -0.65 0.01", "Ti -0.89 -0.42 0.06", "Ti 0.04 -3.18 -0.06", "Ti -1.93 2.19 -0.01"], "nearest_slab_atoms_ang": ["W -0.88 3.38 -2.05", "W 0.91 -1.82 -2.08", "W 0.00 0.78 -2.06", "W -0.92 -4.43 -2.11", "W -2.75 0.73 -2.04", "W 1.86 3.38 -2.10", "W 2.75 0.80 -2.04", "W -1.83 -1.86 -2.04", "W -3.63 3.33 -2.05", "W 1.83 -4.40 -2.05", "W 3.67 -1.81 -2.05"]}, "heaped": {"shape": "three-dimensional", "raised_atoms": 1, "distances_between_neighbours_ang": [2.44, 2.44, 2.64, 2.64, 3.11, 3.11, 3.11, 3.11], "each_atom's_nearest_in_the_slab_ang": ["W 2.61, W 2.61, W 2.97", "W 2.43", "W 3.20", "W 2.43", "W 2.61, W 2.61, W 2.97"], "heights_over_the_clean_slab's_highest_atom_but_H_ang": [2.12, 2.09, 3.37, 2.09, 2.12], "largest_move_of_a_slab_atom_but_H_ang": 0.17, "bader_charge_e": 2.74, "atoms'_Hirshfeld_moments_muB": [0.7, 0.2, 1.4, 0.2, 0.7], "moment_of_the_cell_muB": 3.4, "work_function_eV": 3.84, "binding_within_the_cluster_lifted_off_and_frozen_eV": 8.6, "binding_of_that_frozen_cluster_to_the_slab_eV": 15.9, "distance_to_its_periodic_image_ang": 8.5, "atoms_from_its_middle_ang": ["Ti -1.90 1.34 -0.24", "Ti 1.20 1.69 -0.27", "Ti 0.00 0.00 1.01", "Ti -1.20 -1.69 -0.27", "Ti 1.90 -1.34 -0.24"], "nearest_slab_atoms_ang": ["W -1.86 -2.64 -2.41", "W 1.86 2.64 -2.41", "W -0.89 2.59 -2.29", "W 2.74 0.03 -2.29", "W 0.89 -2.59 -2.29", "W -2.74 -0.03 -2.29", "W 0.00 0.00 -2.19", "W -3.64 2.58 -2.30", "W 3.64 -2.58 -2.30"]}}, "lone_adatom": {"binding_against_the_free_atom_eV": {"r²SCAN+rVV10": 5.14, "RPBE": 4.92, "PBEsol": 5.85}, "in_r²SCAN+rVV10": {"each_atom's_nearest_in_the_slab_ang": ["W 2.57, W 2.57, W 2.93, W 2.93"], "heights_over_the_clean_slab's_highest_atom_but_H_ang": [2.0], "largest_move_of_a_slab_atom_but_H_ang": 0.07, "bader_charge_e": 0.85, "atoms'_Hirshfeld_moments_muB": [1.2], "moment_of_the_cell_muB": 1.5, "work_function_eV": 4.42}}, "free_atom's_unpaired_electrons": {"r²SCAN+rVV10": 4.0, "RPBE": 3.7, "PBEsol": 4.0}, "bulk_metal_cohesive_energy_eV": {"r²SCAN+rVV10": 4.87, "RPBE": 4.81, "PBEsol": 5.82}, "clean_slab_in_r²SCAN+rVV10": {"work_function_eV": 4.98}, "other_runs": "Those of the lone adatom, the clean slab and the other references are in this pair's record of two atoms, and each smaller cluster's in its own.", "run_times": ["search for a cluster's structures on the learned potential PET-MAD-S v1.6.0 (101 atoms): 267 s on 8 vCPUs (AMD EPYC).", "search for a cluster's structures on the learned potential PET-OMat-S v1.0.0 (101 atoms): 206 s on 8 vCPUs (AMD EPYC).", "r²SCAN+rVV10 points of a first look at a cluster (first steps chosen on PET-MAD-S v1.6.0, corrected to them), in the DFT code, 6 runs (101 atoms): 381 to 1,600 s each on 16 vCPUs (AMD EPYC, Intel Xeon).", "r²SCAN+rVV10 points of a first look at a cluster (first steps chosen on PET-OMat-S v1.0.0, corrected to them), in the DFT code, 4 runs (101 atoms): 504 to 927 s each on 16 vCPUs (AMD EPYC, Intel Xeon).", "r²SCAN+rVV10 points that relax a cluster, with the search for lower states (first steps chosen on PET-OMat-S v1.0.0, corrected to them), in the DFT code (101 atoms): 1,886 s on 32 vCPUs (AMD EPYC).", "r²SCAN+rVV10 points that relax a cluster, with the search for lower states (first steps chosen on PET-MAD-S v1.6.0, corrected to them), in the DFT code (101 atoms): 686 s on 32 vCPUs (AMD EPYC).", "RPBE points that relax a cluster, with the search for lower states (first steps chosen on PET-OMat-S v1.0.0, corrected to them), in the DFT code (101 atoms): 1,493 s on 32 vCPUs (Intel Xeon).", "PBEsol points that relax a cluster, with the search for lower states (first steps chosen on PET-OMat-S v1.0.0, corrected to them), in the DFT code (101 atoms): 515 s on 32 vCPUs (AMD EPYC).", "r²SCAN+rVV10 single points of a cluster lifted off its slab, with the search for lower states, in the DFT code, 2 runs (5 atoms): 572 to 702 s each on 8 vCPUs (AMD EPYC).", "RPBE points that relax a cluster, with the search for lower states (first steps chosen on PET-MAD-S v1.6.0, corrected to them), in the DFT code (101 atoms): 647 s on 32 vCPUs (AMD EPYC).", "PBEsol points that relax a cluster, with the search for lower states (first steps chosen on PET-MAD-S v1.6.0, corrected to them), in the DFT code (101 atoms): 1,488 s on 32 vCPUs (Intel Xeon)."]}